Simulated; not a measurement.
{"series": "Thermal ALD from Ir(hfac)(CO)2 and NH3", "what_changes": "the film or its face", "about": "These values are gathered from the members' own records, and the series may have further members that aren't given here. A pair of members is compared in the methods that have both. The methods disagree on it if two put it in opposite orders, each by more than any stated margin, and it's otherwise too close to tell if one is within that margin. Signs are counted likewise. A percentage is null where the mean size is within the margin. Agreement between methods doesn't show that they're right.", "quantities": [{"quantity": "the lowest temperature at which the film grows, limited or not, in K", "methods_and_checks": ["Our own mean-field simulations of thermal ALD on one face of the film, every 25 °C from 50 to 650 °C, with rate constants from plane-wave DFT: rev-vdW-DF2's structures and vibrations, and each functional's single points. Doses are 10 Pa of the precursor for 2 s and 100 Pa of each co-reactant for 10 s. optB88-vdW is close kin to rev-vdW-DF2, and RPBE has no dispersion, which can give a molecule a false barrier to landing. The model has only the film's own surface and buries free carbon only where a quantity says so, so it can miss the decomposition that ends a real window. It assumes that by-products never return, so that an uphill cycle can run, that a dose of Si or B limits itself, and that just one layer of a compound film can react in a cycle, and mixes freely. It also assumes that H and a co-reactant's own species don't crowd the precursor's, though in DFT's layers they do. Many windows rest on that, so a note gives rev-vdW-DF2's value with shared crowding where it differs. Each cycle has its own list of steps, whose choice can change a carbon-bearing precursor's growth hundreds of times, and decide whether there is any. A full layer can jam, since a step's products need their whole size in it, which can give a false lack of growth. Growth can be very sensitive to those sizes: making one residue 7% smaller cut one cycle's a hundredfold, and giving fragments that differ only in H their own sizes, in place of one, moved some onsets by over 200 K, in several functionals alike. Growth counts as the film's where it's near its composition, the precursor doesn't go on depositing with its residues, and no one foreign solid stays favoured, with over one atom a nm² of its foreign elements on the face, through all the doses (in unlimited growth, the precursor's) of the last cycle, or of most of the last ones where they swing. One usually is after some dose, so a real film may be impure. Growth doesn't count as self-limited where a longer dose of the precursor, or of a co-reactant with Al or Zn, was found to raise the deposit steeply, to several layers. All four functionals put every checked deposition from a halide, a carbonyl or RuO4 too far uphill, by about half of its enthalpy's mean size, so a lack of growth, or etching, may be false even where they agree. This model missed our pass mark against published processes (70% of each outcome right, and temperatures within 50 K, better than guessing their median and 75% in order). So did an earlier version, whose cases guided its changes. It ran at its own doses, on flat faces, and is fitted to no case, but wasn't built blind to any. Growth counted, self-limited or not, at any temperature that the paper tried, unless one foreign solid stayed favoured. The figures are rev-vdW-DF2's. Its new cases are too few for a pass. Of 6 processes that grew the metal, it grew it in 3, but all of those are just old cases with one more dose. In 6 that grew an oxide or a nitride, it grew no metal, but nothing else either. For 7 precursors, its temperatures of decomposition were a mean 219 K from the published ones (42% of the absolute temperature; +162 K with its sign), or 120 K (23%; +40 K) if their carbon can become graphite, against 85 K for guessing their median. Many of the published ones are only upper bounds, and one is disputed. On the old cases, which are no test of the changes, it grew the metal in 19 of the 24 that did (RPBE in 4, and rev-vdW-DF2 in 2 if every adsorbate crowds every other), and wrongly in 3 of the 11 that didn't. It was off by 78 K (16%; +58 K) in 18 lowest reported temperatures of growth, against 47 K for guessing, and by 267 K (50%; +255 K) in 8 of decomposition, or 126 K (24%; +37 K) with graphite, against 86 K. Temperatures outside 50 to 650 °C count as those ends, and without graphite 9 of the 15 precursors didn't decompose below 650 °C. Most of the processes that grew the metal burn the ligands of Ru, Rh or Ir, and none confirms the model's growth from a chloride, or of a silicide or an aluminide. The model also missed our pass mark on published processes for Co, Cu, Ni, Pt, W and four nitrides, with no silicide or aluminide among them. They were listed beforehand, but the model was then changed after runs on closely related cycles, and a few weren't calculated. In rev-vdW-DF2 it grew the metal in 13 of 15 that did (7 if every adsorbate crowds every other, and 4 in RPBE), though two of those were only a Cu precursor's own decomposition. The count stayed at 13 until more of nitrogen's steps were added, which made it 14, but that came after these results had been seen, so the gain is no test. It grew the metal in just 2 of 12 more that had been set aside as poorer tests. It grew a conducting nitride in 2 of 10 that did, and only from 450 °C. Of 28 that gave an oxide, another nitride or nothing, it wrongly grew the conductor in 11 (4 with that crowding), and nothing in 14. With O₂ or O₃ as the only co-reactant, all 12 processes of Co, Cu, Ni and W really gave oxides, but it gave the metal in 7. It was off by a mean 122 K (23% of the absolute temperature; +89 K with its sign) in 11 lowest reported temperatures of growth, most of all on the nitrides, against 79 K for guessing their median. In 11 temperatures of decomposition, many only bounds and none on Cu or Ni, it was off by 264 K (51%; +264 K), or 135 K (26%; +84 K) with graphite, against 66 K. Those figures count as 650 °C the 2 that didn't grow below that, and the 7 that didn't decompose (1 with graphite)."], "members": [{"member": "Ir(100)", "note": "With shared crowding, none. The cycles already deposit from 573 K in optB88-vdW (solid C) and 723 K in RPBE (solid C), and only the favouring of that solid keeps this from counting. How much of it would form wasn't calculated. At 375 °C rev-vdW-DF2 favours solid C after Ir(hfac)(CO)2, by 0.73 eV an atom. The model keeps such atoms on top, for another dose to remove, so a real film may be less pure, or that solid. The precursor's carbon has no sink in the model's main runs, so any that stays shuts the face, and limits the growth by assumption. A lack of deposition by the precursor alone, or a window's upper end, is therefore no sign that it's stable. In the other limit, if its carbon can also become graphite with no barrier, which may be too easy, the precursor alone still stops up to 650 °C in rev-vdW-DF2. Other residues, or fragments that don't reach bare C, can still shut the face, so that is no sign of stability either. At 325 °C in rev-vdW-DF2; 300 to 325 °C in optB88-vdW; 375 to 400 and 475 °C in RPBE the cycles don't settle, but swing, and their mean is given. Such swings need the model's uniform layer, and may not be real.", "rev-vdW-DF2": 598.0, "r²SCAN+rVV10": 648.0, "optB88-vdW": 623.0, "RPBE": 748.0}, {"member": "Ir(111)", "note": "None up to 923 K in RPBE. With shared crowding, 723 K. The cycles already deposit from 523 K in rev-vdW-DF2 (solid C), 573 K in r²SCAN+rVV10 (solid C) and 523 K in optB88-vdW (solid C), and only the favouring of that solid keeps this from counting. How much of it would form wasn't calculated. At 375 °C rev-vdW-DF2 favours solid C after Ir(hfac)(CO)2, by 0.83 eV an atom. The model keeps such atoms on top, for another dose to remove, so a real film may be less pure, or that solid. The precursor's carbon has no sink in the model's main runs, so any that stays shuts the face, and limits the growth by assumption. A lack of deposition by the precursor alone, or a window's upper end, is therefore no sign that it's stable. In the other limit, if its carbon can also become graphite with no barrier, which may be too easy, the precursor alone still stops up to 650 °C in rev-vdW-DF2. Other residues, or fragments that don't reach bare C, can still shut the face, so that is no sign of stability either.", "rev-vdW-DF2": 598.0, "r²SCAN+rVV10": 623.0, "optB88-vdW": 598.0}, {"member": "Ir(211)", "note": "With shared crowding, 573 K. The cycles already deposit from 498 K in rev-vdW-DF2 (solid C), 498 K in r²SCAN+rVV10 (solid C), 448 K in optB88-vdW (solid C) and 448 K in RPBE (solid C), and only the favouring of that solid keeps this from counting. How much of it would form wasn't calculated. At 350 °C rev-vdW-DF2 favours solid C after Ir(hfac)(CO)2, by 1.01 eV an atom. The model keeps such atoms on top, for another dose to remove, so a real film may be less pure, or that solid. In the model all sites are alike, and each fragment and top has the best place that was found, so on this face every site can act as the step's edge, and the terraces have no paths of their own. As the precursor lands, a ligand already lets go of much of its hold on the metal, so its binding includes that, and its first barriers aren't those of the whole molecule. Whether a search finds such a form is partly chance, and can make similar precursors' binding differ by over 2 eV. The precursor's carbon has no sink in the model's main runs, so any that stays shuts the face, and limits the growth by assumption. A lack of deposition by the precursor alone, or a window's upper end, is therefore no sign that it's stable. In the other limit, if its carbon can also become graphite with no barrier, which may be too easy, the precursor alone still stops up to 650 °C in rev-vdW-DF2. Other residues, or fragments that don't reach bare C, can still shut the face, so that is no sign of stability either.", "rev-vdW-DF2": 548.0, "r²SCAN+rVV10": 573.0, "optB88-vdW": 548.0, "RPBE": 498.0}], "agreement": {"margin": 25.0, "all methods but RPBE": {"on_each_member's_sign": {"agree": 3, "disagree": 0}, "on_each_pair's_order": {"agree": 2, "disagree": 0, "too_close_to_tell": 1}}, "all methods": {"on_each_member's_sign": {"agree": 3, "disagree": 0}, "on_each_pair's_order": {"agree": 2, "disagree": 0, "too_close_to_tell": 1}}, "r²SCAN+rVV10 against rev-vdW-DF2": {"on_each_member's_sign": {"agree": 3, "disagree": 0}, "on_each_pair's_order": {"agree": 2, "disagree": 0, "too_close_to_tell": 1}, "mean_difference": 33.3, "mean_absolute_difference_as_percent_of_the_mean_size": 5.7, "mean_absolute_difference_in_changes_between_members_as_percent_of_their_mean_size": 50.0}, "optB88-vdW against rev-vdW-DF2": {"on_each_member's_sign": {"agree": 3, "disagree": 0}, "on_each_pair's_order": {"agree": 2, "disagree": 0, "too_close_to_tell": 1}, "mean_difference": 8.33, "mean_absolute_difference_as_percent_of_the_mean_size": 1.4, "mean_absolute_difference_in_changes_between_members_as_percent_of_their_mean_size": 50.0}, "RPBE against rev-vdW-DF2": {"on_each_member's_sign": {"agree": 2, "disagree": 0}, "on_each_pair's_order": {"agree": 1, "disagree": 0}, "mean_difference": 50.0, "mean_absolute_difference_as_percent_of_the_mean_size": 17.5, "mean_absolute_difference_in_changes_between_members_as_percent_of_their_mean_size": 400.0}}}, {"quantity": "the lowest temperature at which one dose of the precursor by itself leaves a C atom a nm² in broken ligands, in K", "methods_and_checks": ["Our own mean-field simulations of thermal ALD on one face of the film, every 25 °C from 50 to 650 °C, with rate constants from plane-wave DFT: rev-vdW-DF2's structures and vibrations, and each functional's single points. Doses are 10 Pa of the precursor for 2 s and 100 Pa of each co-reactant for 10 s. optB88-vdW is close kin to rev-vdW-DF2, and RPBE has no dispersion, which can give a molecule a false barrier to landing. The model has only the film's own surface and buries free carbon only where a quantity says so, so it can miss the decomposition that ends a real window. It assumes that by-products never return, so that an uphill cycle can run, that a dose of Si or B limits itself, and that just one layer of a compound film can react in a cycle, and mixes freely. It also assumes that H and a co-reactant's own species don't crowd the precursor's, though in DFT's layers they do. Many windows rest on that, so a note gives rev-vdW-DF2's value with shared crowding where it differs. Each cycle has its own list of steps, whose choice can change a carbon-bearing precursor's growth hundreds of times, and decide whether there is any. A full layer can jam, since a step's products need their whole size in it, which can give a false lack of growth. Growth can be very sensitive to those sizes: making one residue 7% smaller cut one cycle's a hundredfold, and giving fragments that differ only in H their own sizes, in place of one, moved some onsets by over 200 K, in several functionals alike. Growth counts as the film's where it's near its composition, the precursor doesn't go on depositing with its residues, and no one foreign solid stays favoured, with over one atom a nm² of its foreign elements on the face, through all the doses (in unlimited growth, the precursor's) of the last cycle, or of most of the last ones where they swing. One usually is after some dose, so a real film may be impure. Growth doesn't count as self-limited where a longer dose of the precursor, or of a co-reactant with Al or Zn, was found to raise the deposit steeply, to several layers. All four functionals put every checked deposition from a halide, a carbonyl or RuO4 too far uphill, by about half of its enthalpy's mean size, so a lack of growth, or etching, may be false even where they agree. This model missed our pass mark against published processes (70% of each outcome right, and temperatures within 50 K, better than guessing their median and 75% in order). So did an earlier version, whose cases guided its changes. It ran at its own doses, on flat faces, and is fitted to no case, but wasn't built blind to any. Growth counted, self-limited or not, at any temperature that the paper tried, unless one foreign solid stayed favoured. The figures are rev-vdW-DF2's. Its new cases are too few for a pass. Of 6 processes that grew the metal, it grew it in 3, but all of those are just old cases with one more dose. In 6 that grew an oxide or a nitride, it grew no metal, but nothing else either. For 7 precursors, its temperatures of decomposition were a mean 219 K from the published ones (42% of the absolute temperature; +162 K with its sign), or 120 K (23%; +40 K) if their carbon can become graphite, against 85 K for guessing their median. Many of the published ones are only upper bounds, and one is disputed. On the old cases, which are no test of the changes, it grew the metal in 19 of the 24 that did (RPBE in 4, and rev-vdW-DF2 in 2 if every adsorbate crowds every other), and wrongly in 3 of the 11 that didn't. It was off by 78 K (16%; +58 K) in 18 lowest reported temperatures of growth, against 47 K for guessing, and by 267 K (50%; +255 K) in 8 of decomposition, or 126 K (24%; +37 K) with graphite, against 86 K. Temperatures outside 50 to 650 °C count as those ends, and without graphite 9 of the 15 precursors didn't decompose below 650 °C. Most of the processes that grew the metal burn the ligands of Ru, Rh or Ir, and none confirms the model's growth from a chloride, or of a silicide or an aluminide. The model also missed our pass mark on published processes for Co, Cu, Ni, Pt, W and four nitrides, with no silicide or aluminide among them. They were listed beforehand, but the model was then changed after runs on closely related cycles, and a few weren't calculated. In rev-vdW-DF2 it grew the metal in 13 of 15 that did (7 if every adsorbate crowds every other, and 4 in RPBE), though two of those were only a Cu precursor's own decomposition. The count stayed at 13 until more of nitrogen's steps were added, which made it 14, but that came after these results had been seen, so the gain is no test. It grew the metal in just 2 of 12 more that had been set aside as poorer tests. It grew a conducting nitride in 2 of 10 that did, and only from 450 °C. Of 28 that gave an oxide, another nitride or nothing, it wrongly grew the conductor in 11 (4 with that crowding), and nothing in 14. With O₂ or O₃ as the only co-reactant, all 12 processes of Co, Cu, Ni and W really gave oxides, but it gave the metal in 7. It was off by a mean 122 K (23% of the absolute temperature; +89 K with its sign) in 11 lowest reported temperatures of growth, most of all on the nitrides, against 79 K for guessing their median. In 11 temperatures of decomposition, many only bounds and none on Cu or Ni, it was off by 264 K (51%; +264 K), or 135 K (26%; +84 K) with graphite, against 66 K. Those figures count as 650 °C the 2 that didn't grow below that, and the 7 that didn't decompose (1 with graphite)."], "members": [{"member": "Ir(100)", "note": "Perhaps lower in rev-vdW-DF2, r²SCAN+rVV10, optB88-vdW and RPBE. The precursor's carbon has no sink in the model's main runs, so any that stays shuts the face, and limits the growth by assumption. A lack of deposition by the precursor alone, or a window's upper end, is therefore no sign that it's stable. In the other limit, if its carbon can also become graphite with no barrier, which may be too easy, the precursor alone still stops up to 650 °C in rev-vdW-DF2. Other residues, or fragments that don't reach bare C, can still shut the face, so that is no sign of stability either.", "rev-vdW-DF2": 323.0, "r²SCAN+rVV10": 323.0, "optB88-vdW": 323.0, "RPBE": 323.0}, {"member": "Ir(111)", "note": "None up to 923 K in RPBE. Perhaps lower in rev-vdW-DF2, r²SCAN+rVV10 and optB88-vdW. The precursor's carbon has no sink in the model's main runs, so any that stays shuts the face, and limits the growth by assumption. A lack of deposition by the precursor alone, or a window's upper end, is therefore no sign that it's stable. In the other limit, if its carbon can also become graphite with no barrier, which may be too easy, the precursor alone still stops up to 650 °C in rev-vdW-DF2. Other residues, or fragments that don't reach bare C, can still shut the face, so that is no sign of stability either.", "rev-vdW-DF2": 323.0, "r²SCAN+rVV10": 323.0, "optB88-vdW": 323.0}, {"member": "Ir(211)", "note": "Perhaps lower in rev-vdW-DF2, r²SCAN+rVV10, optB88-vdW and RPBE. In the model all sites are alike, and each fragment and top has the best place that was found, so on this face every site can act as the step's edge, and the terraces have no paths of their own. As the precursor lands, a ligand already lets go of much of its hold on the metal, so its binding includes that, and its first barriers aren't those of the whole molecule. Whether a search finds such a form is partly chance, and can make similar precursors' binding differ by over 2 eV. The precursor's carbon has no sink in the model's main runs, so any that stays shuts the face, and limits the growth by assumption. A lack of deposition by the precursor alone, or a window's upper end, is therefore no sign that it's stable. In the other limit, if its carbon can also become graphite with no barrier, which may be too easy, the precursor alone still stops up to 650 °C in rev-vdW-DF2. Other residues, or fragments that don't reach bare C, can still shut the face, so that is no sign of stability either.", "rev-vdW-DF2": 323.0, "r²SCAN+rVV10": 323.0, "optB88-vdW": 323.0, "RPBE": 323.0}], "agreement": {"margin": 25.0, "all methods but RPBE": {"on_each_member's_sign": {"agree": 3, "disagree": 0}, "on_each_pair's_order": {"agree": 0, "disagree": 0, "too_close_to_tell": 3}}, "all methods": {"on_each_member's_sign": {"agree": 3, "disagree": 0}, "on_each_pair's_order": {"agree": 0, "disagree": 0, "too_close_to_tell": 3}}, "r²SCAN+rVV10 against rev-vdW-DF2": {"on_each_member's_sign": {"agree": 3, "disagree": 0}, "on_each_pair's_order": {"agree": 0, "disagree": 0, "too_close_to_tell": 3}, "mean_difference": 0.0, "mean_absolute_difference_as_percent_of_the_mean_size": 0.0, "mean_absolute_difference_in_changes_between_members_as_percent_of_their_mean_size": null}, "optB88-vdW against rev-vdW-DF2": {"on_each_member's_sign": {"agree": 3, "disagree": 0}, "on_each_pair's_order": {"agree": 0, "disagree": 0, "too_close_to_tell": 3}, "mean_difference": 0.0, "mean_absolute_difference_as_percent_of_the_mean_size": 0.0, "mean_absolute_difference_in_changes_between_members_as_percent_of_their_mean_size": null}, "RPBE against rev-vdW-DF2": {"on_each_member's_sign": {"agree": 2, "disagree": 0}, "on_each_pair's_order": {"agree": 0, "disagree": 0, "too_close_to_tell": 1}, "mean_difference": 0.0, "mean_absolute_difference_as_percent_of_the_mean_size": 0.0, "mean_absolute_difference_in_changes_between_members_as_percent_of_their_mean_size": null}}}, {"quantity": "the width of the film's window of self-limited growth up to 400 °C, in K (25 for each temperature in it)", "methods_and_checks": ["Our own mean-field simulations of thermal ALD on one face of the film, every 25 °C from 50 to 650 °C, with rate constants from plane-wave DFT: rev-vdW-DF2's structures and vibrations, and each functional's single points. Doses are 10 Pa of the precursor for 2 s and 100 Pa of each co-reactant for 10 s. optB88-vdW is close kin to rev-vdW-DF2, and RPBE has no dispersion, which can give a molecule a false barrier to landing. The model has only the film's own surface and buries free carbon only where a quantity says so, so it can miss the decomposition that ends a real window. It assumes that by-products never return, so that an uphill cycle can run, that a dose of Si or B limits itself, and that just one layer of a compound film can react in a cycle, and mixes freely. It also assumes that H and a co-reactant's own species don't crowd the precursor's, though in DFT's layers they do. Many windows rest on that, so a note gives rev-vdW-DF2's value with shared crowding where it differs. Each cycle has its own list of steps, whose choice can change a carbon-bearing precursor's growth hundreds of times, and decide whether there is any. A full layer can jam, since a step's products need their whole size in it, which can give a false lack of growth. Growth can be very sensitive to those sizes: making one residue 7% smaller cut one cycle's a hundredfold, and giving fragments that differ only in H their own sizes, in place of one, moved some onsets by over 200 K, in several functionals alike. Growth counts as the film's where it's near its composition, the precursor doesn't go on depositing with its residues, and no one foreign solid stays favoured, with over one atom a nm² of its foreign elements on the face, through all the doses (in unlimited growth, the precursor's) of the last cycle, or of most of the last ones where they swing. One usually is after some dose, so a real film may be impure. Growth doesn't count as self-limited where a longer dose of the precursor, or of a co-reactant with Al or Zn, was found to raise the deposit steeply, to several layers. All four functionals put every checked deposition from a halide, a carbonyl or RuO4 too far uphill, by about half of its enthalpy's mean size, so a lack of growth, or etching, may be false even where they agree. This model missed our pass mark against published processes (70% of each outcome right, and temperatures within 50 K, better than guessing their median and 75% in order). So did an earlier version, whose cases guided its changes. It ran at its own doses, on flat faces, and is fitted to no case, but wasn't built blind to any. Growth counted, self-limited or not, at any temperature that the paper tried, unless one foreign solid stayed favoured. The figures are rev-vdW-DF2's. Its new cases are too few for a pass. Of 6 processes that grew the metal, it grew it in 3, but all of those are just old cases with one more dose. In 6 that grew an oxide or a nitride, it grew no metal, but nothing else either. For 7 precursors, its temperatures of decomposition were a mean 219 K from the published ones (42% of the absolute temperature; +162 K with its sign), or 120 K (23%; +40 K) if their carbon can become graphite, against 85 K for guessing their median. Many of the published ones are only upper bounds, and one is disputed. On the old cases, which are no test of the changes, it grew the metal in 19 of the 24 that did (RPBE in 4, and rev-vdW-DF2 in 2 if every adsorbate crowds every other), and wrongly in 3 of the 11 that didn't. It was off by 78 K (16%; +58 K) in 18 lowest reported temperatures of growth, against 47 K for guessing, and by 267 K (50%; +255 K) in 8 of decomposition, or 126 K (24%; +37 K) with graphite, against 86 K. Temperatures outside 50 to 650 °C count as those ends, and without graphite 9 of the 15 precursors didn't decompose below 650 °C. Most of the processes that grew the metal burn the ligands of Ru, Rh or Ir, and none confirms the model's growth from a chloride, or of a silicide or an aluminide. The model also missed our pass mark on published processes for Co, Cu, Ni, Pt, W and four nitrides, with no silicide or aluminide among them. They were listed beforehand, but the model was then changed after runs on closely related cycles, and a few weren't calculated. In rev-vdW-DF2 it grew the metal in 13 of 15 that did (7 if every adsorbate crowds every other, and 4 in RPBE), though two of those were only a Cu precursor's own decomposition. The count stayed at 13 until more of nitrogen's steps were added, which made it 14, but that came after these results had been seen, so the gain is no test. It grew the metal in just 2 of 12 more that had been set aside as poorer tests. It grew a conducting nitride in 2 of 10 that did, and only from 450 °C. Of 28 that gave an oxide, another nitride or nothing, it wrongly grew the conductor in 11 (4 with that crowding), and nothing in 14. With O₂ or O₃ as the only co-reactant, all 12 processes of Co, Cu, Ni and W really gave oxides, but it gave the metal in 7. It was off by a mean 122 K (23% of the absolute temperature; +89 K with its sign) in 11 lowest reported temperatures of growth, most of all on the nitrides, against 79 K for guessing their median. In 11 temperatures of decomposition, many only bounds and none on Cu or Ni, it was off by 264 K (51%; +264 K), or 135 K (26%; +84 K) with graphite, against 66 K. Those figures count as 650 °C the 2 that didn't grow below that, and the 7 that didn't decompose (1 with graphite)."], "members": [{"member": "Ir(100)", "note": "With shared crowding, 0 K. At 375 °C rev-vdW-DF2 favours solid C after Ir(hfac)(CO)2, by 0.73 eV an atom. The model keeps such atoms on top, for another dose to remove, so a real film may be less pure, or that solid. The precursor's carbon has no sink in the model's main runs, so any that stays shuts the face, and limits the growth by assumption. A lack of deposition by the precursor alone, or a window's upper end, is therefore no sign that it's stable. In the other limit, if its carbon can also become graphite with no barrier, which may be too easy, the precursor alone still stops up to 650 °C in rev-vdW-DF2. Other residues, or fragments that don't reach bare C, can still shut the face, so that is no sign of stability either. At 325 °C in rev-vdW-DF2; 300 to 325 °C in optB88-vdW; 375 to 400 and 475 °C in RPBE the cycles don't settle, but swing, and their mean is given. Such swings need the model's uniform layer, and may not be real.", "rev-vdW-DF2": 100.0, "r²SCAN+rVV10": 50.0, "optB88-vdW": 75.0, "RPBE": 0.0}, {"member": "Ir(111)", "note": "With shared crowding, 0 K. At 375 °C rev-vdW-DF2 favours solid C after Ir(hfac)(CO)2, by 0.83 eV an atom. The model keeps such atoms on top, for another dose to remove, so a real film may be less pure, or that solid. The precursor's carbon has no sink in the model's main runs, so any that stays shuts the face, and limits the growth by assumption. A lack of deposition by the precursor alone, or a window's upper end, is therefore no sign that it's stable. In the other limit, if its carbon can also become graphite with no barrier, which may be too easy, the precursor alone still stops up to 650 °C in rev-vdW-DF2. Other residues, or fragments that don't reach bare C, can still shut the face, so that is no sign of stability either.", "rev-vdW-DF2": 100.0, "r²SCAN+rVV10": 75.0, "optB88-vdW": 100.0, "RPBE": 0.0}, {"member": "Ir(211)", "note": "With shared crowding, 125 K. At 350 °C rev-vdW-DF2 favours solid C after Ir(hfac)(CO)2, by 1.01 eV an atom. The model keeps such atoms on top, for another dose to remove, so a real film may be less pure, or that solid. In the model all sites are alike, and each fragment and top has the best place that was found, so on this face every site can act as the step's edge, and the terraces have no paths of their own. As the precursor lands, a ligand already lets go of much of its hold on the metal, so its binding includes that, and its first barriers aren't those of the whole molecule. Whether a search finds such a form is partly chance, and can make similar precursors' binding differ by over 2 eV. The precursor's carbon has no sink in the model's main runs, so any that stays shuts the face, and limits the growth by assumption. A lack of deposition by the precursor alone, or a window's upper end, is therefore no sign that it's stable. In the other limit, if its carbon can also become graphite with no barrier, which may be too easy, the precursor alone still stops up to 650 °C in rev-vdW-DF2. Other residues, or fragments that don't reach bare C, can still shut the face, so that is no sign of stability either.", "rev-vdW-DF2": 150.0, "r²SCAN+rVV10": 125.0, "optB88-vdW": 150.0, "RPBE": 200.0}], "agreement": {"margin": 25.0, "all methods but RPBE": {"on_each_member's_sign": {"agree": 3, "disagree": 0}, "on_each_pair's_order": {"agree": 2, "disagree": 0, "too_close_to_tell": 1}}, "all methods": {"on_each_member's_sign": {"agree": 1, "disagree": 0, "too_close_to_tell": 2}, "on_each_pair's_order": {"agree": 2, "disagree": 0, "too_close_to_tell": 1}}, "r²SCAN+rVV10 against rev-vdW-DF2": {"on_each_member's_sign": {"agree": 3, "disagree": 0}, "on_each_pair's_order": {"agree": 2, "disagree": 0, "too_close_to_tell": 1}, "mean_difference": -33.3, "mean_absolute_difference_as_percent_of_the_mean_size": 28.6, "mean_absolute_difference_in_changes_between_members_as_percent_of_their_mean_size": 50.0}, "optB88-vdW against rev-vdW-DF2": {"on_each_member's_sign": {"agree": 3, "disagree": 0}, "on_each_pair's_order": {"agree": 2, "disagree": 0, "too_close_to_tell": 1}, "mean_difference": -8.33, "mean_absolute_difference_as_percent_of_the_mean_size": 7.1, "mean_absolute_difference_in_changes_between_members_as_percent_of_their_mean_size": 50.0}, "RPBE against rev-vdW-DF2": {"on_each_member's_sign": {"agree": 1, "disagree": 0, "too_close_to_tell": 2}, "on_each_pair's_order": {"agree": 2, "disagree": 0, "too_close_to_tell": 1}, "mean_difference": -50.0, "mean_absolute_difference_as_percent_of_the_mean_size": 71.4, "mean_absolute_difference_in_changes_between_members_as_percent_of_their_mean_size": 300.0}}}]}